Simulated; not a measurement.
{"material": "P-4m2 AlInP₂(100) [zincblende (110)] on Pnma Sr₃SiO(100)", "family": "junctions of semiconductors and insulators", "design": {"substrate": "Sr3SiO", "film": "AlInP2", "fit": 1}, "method": "One abrupt interface between two stoichiometric slabs in vacuum, at 0 K, with the film strained to the substrate. Indices are on the axes of each space group's standard setting. Each crystal was relaxed beforehand in r²SCAN+rVV10 in VASP. The learned potential PET-MAD ranked its faces and endings, and with D3 chose the arrangement, and but for magnetic metals and some other magnets set the film's thinning and inner displacements and each slab's far face, which DFT holds as they are. r²SCAN+rVV10 in our DFT code (PAW, 480 eV, dipole correction) relaxed up to 6 Å on each side of the interface, and the same atoms of each slab alone, for up to three pairs of endings. The values are those of the pair with the highest work of separation less the cost of its two cuts, which is the potential's less what the bare slabs gain in DFT. Band edges are those of the unstrained bulk crystals in HSE06, plus any spin–orbit shift from r²SCAN in VASP, lined up by the atoms' potentials in each slab's middle, and followed to the interface along any field there.", "check_against_measurements": {"summary": "The valence offsets were compared with published measurements on 103 pairs, whatever face was measured, and the conduction offsets on 40, many of them derived from measured gaps. They were 0.91 and 0.93 eV off (root mean square). Half of the valence offsets were within 0.38 eV, but 19 missed by over 1 eV, and the worst by 3.9 eV. Sorted afterwards, those with a face that is said to be made neutral by a partly filled plane, or with a warning of a field, did no better than predicting no change, and those with a gap of over 6 eV were about 1.2 eV off. The work and the dipole are unchecked. About a fifth of the library was added after this comparison: most of its magnets, ordered alloys and semimetals, every crystal of over 24 atoms, and those with Pr, Nd or a noble gas.", "properties": {"valence offset": {"bar": "missed, with a mean error in a change of 0.92 eV, against a bar of 0.35 and 1.76 for predicting no change", "least_change_taken_as_resolved": "0.95 eV"}, "conduction offset": {"bar": "missed, with a mean error in a change of 0.70 eV, against a bar of 0.35 and 1.42 for predicting no change", "least_change_taken_as_resolved": "0.95 eV"}}}, "warnings": ["Under this face, AlInP₂'s ordered cell has planes with unlike shares of In and Al, where a random alloy's are alike. So its bare levels and the values belong to this ordering and ending, and needn't be the alloy's.", "AlInP₂ is a small ordered cell, which stands for a crystal whose mixed atoms are usually disordered. Its gap and band edges may differ from a random one's by a few tenths of an eV.", "Nothing tests how far the two crystals would react in time, or whether this interface could be grown. Other faces, endings or oxygen contents can give very different values."], "caution": "Some of these results are doubtful; see the notes after them.", "substrate": {"formula": "Sr3SiO", "space_group": "Pnma", "lattice_lengths_A": [7.107, 10.057, 7.12], "face": "(100)", "cells_in_the_ending": 1, "outer_planes_before_relaxing": "Sr₂, Sr₂Si₂O₂ at 1.6 Å", "on_the_relaxed_bare_face": "each element's outermost atom lies at a depth of 0.0 Å for Sr, 1.3 Å for O and 1.5 Å for Si", "hse06_gap_eV": 0.68, "r2scan_rvv10_gap_without_spin_orbit_coupling_eV": 0.47, "spin_orbit_coupling_included": true, "bare_ionisation_energy_eV": 2.04, "bare_electron_affinity_eV": 1.36}, "film": {"formula": "AlInP2", "space_group": "P-4m2", "lattice_lengths_A": [4.0, 4.0, 5.688], "face": "(100)", "cells_in_the_ending": 1, "outer_planes_before_relaxing": "InP, AlP at 2.0 Å", "on_the_relaxed_bare_face": "each element's outermost atom lies at a depth of 0.0 Å for P, 0.6 Å for In and 2.0 Å for Al", "note": "The lattice lengths are the unstrained crystal's, and the bare levels the strained film's.", "hse06_gap_eV": 2.19, "r2scan_rvv10_gap_without_spin_orbit_coupling_eV": 1.84, "spin_orbit_coupling_included": true, "bare_ionisation_energy_eV": 5.87, "bare_electron_affinity_eV": 3.69}, "fit": "3 cells of AlInP₂(100) on 1 of Sr₃SiO(100), with [011] along [001], in 71.6 Å² and 130 atoms; the film is strained by +2.7% and +2.2% in the plane and −1.4% along its normal", "values": {"valence_offset_eV": -0.79, "conduction_offset_eV": 0.72, "work_of_separation_J_per_m2": 1.32, "shortest_distance_across_A": 2.52, "interface_dipole_eV": 3.05, "alignment": "straddling (type I), with the lower conduction edge in Sr₃SiO and the higher valence edge in Sr₃SiO"}, "standard_errors": {}, "definitions": {"valence_offset_eV": "The film's valence edge less the substrate's.", "conduction_offset_eV": "The film's conduction edge less the substrate's.", "work_of_separation_J_per_m2": "The energy to part the interface into two relaxed slabs, with the film still strained.", "shortest_distance_across_A": "The shortest distance between an atom of the substrate and one of the film.", "interface_dipole_eV": "How far joining raises the film's levels against the substrate's, from where a common vacuum level puts them."}, "search": ["the learned potential PET-MAD, with D3's dispersion, relaxed 32 placings of 2 pairs of endings, and has a work of separation of 1.44 J/m² for this one", "Sr₃SiO ends, before relaxing and in one cell of its face, in Sr₂, Sr₂Si₂O₂ at 1.6 Å", "AlInP₂ ends, before relaxing and in one cell of its face, in InP, AlP at 2.0 Å", "AlInP₂'s indices are on its ordered cell's axes, and its (100) is the (110) face of its parent zincblende"], "other_endings": ["in the same DFT with AlInP₂ ending in AlP, InP at 2.0 Å, which ranks 0.47 J/m² behind: valence offset −1.69 eV, conduction offset −0.18 eV, dipole +2.29 eV and work of separation 0.85 J/m², with a bare ionisation energy of 6.02 eV for AlInP₂ and Al–Si nearest across (its joined cell's furthest atom, of Al, moved 0.99 Å)"], "bonding": "shortest distance across 2.52 Å (In–Si, the film's atom first); contacts within 1.17 times their covalent radii and 0.7 Å of both atoms' shortest: In–Si 2.8 per nm² at 2.52–2.72 Å, P–Sr 11.2 per nm² at 2.92–3.33 Å, In–Sr 4.2 per nm² at 3.35–3.56 Å, Al–Sr 1.4 per nm² at 3.68 Å", "structure": {"cell_A": [[7.12, 0.0, 0.0], [0.0, 10.057, 0.0], [0.0, 0.0, 57.6]], "symbols": "Sr Sr Si Sr O O Sr Si Sr Sr Sr Sr Si Sr O O Sr Si Sr Sr Sr Sr Si Sr O O Sr Si Sr Sr Sr Sr Si Sr O O Sr Si Sr Sr Sr Sr Si Sr O O Sr Si Sr Sr Sr Sr Si Sr O O Sr Si Sr Sr Sr Sr Si Sr O O Sr Si Sr Sr Al P In P Al P In P Al P In P Al P In P Al P In P Al P In P Al P In P Al P In P Al P In P Al P In P Al P In P Al P In P Al P In P Al P In P Al P In P", "substrate_atoms": 70, "positions_from_the_learned_potential_A": [[1.29, 0.06, 7.11], [1.29, 4.97, 7.11], [0.22, 7.54, 8.54], [3.93, 2.52, 8.18], [3.38, 0.05, 8.4], [3.38, 4.97, 8.4], [3.5, 7.54, 8.43], [0.12, 2.51, 8.66], [5.57, 9.89, 9.85], [5.58, 5.19, 9.85], [2.04, 0.25, 10.46], [2.04, 4.78, 10.46], [3.63, 7.54, 11.81], [6.74, 2.51, 11.95], [7.11, 0.01, 11.96], [7.11, 5.01, 11.96], [0.33, 7.54, 11.93], [3.57, 2.52, 12.12], [5.16, 9.77, 13.53], [5.16, 5.32, 13.53], [1.6, 0.29, 13.89], [1.6, 4.74, 13.89], [7.1, 7.54, 15.37], [3.96, 2.51, 15.44], [3.56, 0.0, 15.49], [3.56, 5.03, 15.49], [3.16, 7.54, 15.53], [0.02, 2.51, 15.61], [5.52, 9.77, 17.09], [5.52, 5.32, 17.09], [1.96, 0.29, 17.44], [1.96, 4.74, 17.44], [3.58, 7.54, 18.92], [6.72, 2.51, 19.0], [0.0, 0.0, 19.04], [0.0, 5.03, 19.04], [0.4, 7.54, 19.09], [3.54, 2.51, 19.16], [5.16, 9.77, 20.64], [5.16, 5.32, 20.64], [1.6, 0.29, 21.0], [1.6, 4.74, 21.0], [7.1, 7.54, 22.48], [3.96, 2.51, 22.55], [3.56, 0.0, 22.6], [3.56, 5.03, 22.6], [3.16, 7.54, 22.64], [0.02, 2.51, 22.71], [5.52, 9.77, 24.2], [5.52, 5.32, 24.2], [1.96, 0.29, 24.55], [1.96, 4.74, 24.55], [3.56, 7.56, 25.95], [6.82, 2.49, 25.99], [0.01, 10.03, 26.12], [0.03, 5.06, 26.08], [0.36, 7.56, 26.21], [3.56, 2.51, 26.08], [5.08, 9.93, 27.76], [5.09, 5.15, 27.61], [1.44, 0.2, 28.43], [1.51, 4.8, 28.24], [6.9, 7.53, 29.45], [3.7, 2.55, 29.83], [3.57, 10.05, 29.63], [3.62, 5.05, 29.46], [3.18, 7.52, 29.62], [6.69, 2.56, 28.99], [4.9, 9.91, 31.78], [5.43, 5.38, 31.23], [4.24, 7.57, 49.85], [6.26, 6.48, 50.49], [0.37, 7.35, 48.42], [2.81, 6.56, 48.28], [3.95, 7.36, 46.32], [6.2, 6.44, 46.38], [0.38, 7.35, 44.38], [2.83, 6.57, 44.37], [3.94, 7.35, 42.4], [6.18, 6.42, 42.4], [0.38, 7.35, 40.43], [2.83, 6.57, 40.43], [3.94, 7.35, 38.46], [6.18, 6.42, 38.46], [0.35, 7.32, 36.37], [2.83, 6.55, 36.52], [3.96, 7.38, 34.59], [6.23, 6.46, 34.22], [0.63, 7.74, 32.02], [2.93, 6.7, 32.57], [1.87, 0.87, 49.85], [3.88, 9.83, 50.49], [5.12, 0.65, 48.42], [0.44, 9.91, 48.28], [1.58, 0.66, 46.32], [3.83, 9.79, 46.38], [5.13, 0.65, 44.38], [0.46, 9.92, 44.37], [1.57, 0.64, 42.4], [3.81, 9.77, 42.4], [5.13, 0.65, 40.43], [0.46, 9.92, 40.43], [1.57, 0.64, 38.46], [3.81, 9.77, 38.46], [5.14, 0.63, 36.45], [0.46, 9.9, 36.5], [1.67, 0.64, 34.58], [3.85, 9.74, 34.53], [0.3, 2.45, 31.4], [0.86, 0.18, 32.45], [6.62, 4.22, 49.85], [1.51, 3.13, 50.49], [2.75, 4.0, 48.42], [5.18, 3.21, 48.28], [6.32, 4.01, 46.32], [1.45, 3.09, 46.38], [2.75, 4.0, 44.38], [5.2, 3.22, 44.37], [6.31, 4.0, 42.4], [1.43, 3.06, 42.4], [2.75, 4.0, 40.43], [5.2, 3.22, 40.43], [6.31, 4.0, 38.46], [1.43, 3.06, 38.46], [2.77, 4.02, 36.53], [5.18, 3.22, 36.54], [6.2, 3.96, 34.52], [1.36, 3.07, 34.67], [2.52, 4.12, 32.67], [4.99, 2.89, 32.74]], "relaxed_positions_A": [[1.29, 0.06, 7.11], [1.29, 4.97, 7.11], [0.22, 7.54, 8.54], [3.93, 2.52, 8.18], [3.38, 0.05, 8.4], [3.38, 4.97, 8.4], [3.5, 7.54, 8.43], [0.12, 2.51, 8.66], [5.57, 9.89, 9.85], [5.58, 5.19, 9.85], [2.04, 0.25, 10.46], [2.04, 4.78, 10.46], [3.63, 7.54, 11.81], [6.74, 2.51, 11.95], [7.11, 0.01, 11.96], [7.11, 5.01, 11.96], [0.33, 7.54, 11.93], [3.57, 2.52, 12.12], [5.16, 9.77, 13.53], [5.16, 5.32, 13.53], [1.6, 0.29, 13.89], [1.6, 4.74, 13.89], [7.1, 7.54, 15.37], [3.96, 2.51, 15.44], [3.56, 0.0, 15.49], [3.56, 5.03, 15.49], [3.16, 7.54, 15.53], [0.02, 2.51, 15.61], [5.52, 9.77, 17.09], [5.52, 5.32, 17.09], [1.96, 0.29, 17.44], [1.96, 4.74, 17.44], [3.58, 7.54, 18.92], [6.72, 2.51, 19.0], [0.0, 0.0, 19.04], [0.0, 5.03, 19.04], [0.4, 7.54, 19.09], [3.54, 2.51, 19.16], [5.16, 9.77, 20.64], [5.16, 5.32, 20.64], [1.6, 0.29, 21.0], [1.6, 4.74, 21.0], [7.1, 7.54, 22.48], [3.96, 2.51, 22.55], [3.56, 0.0, 22.6], [3.56, 5.03, 22.6], [3.16, 7.54, 22.64], [0.02, 2.51, 22.71], [5.52, 9.77, 24.2], [5.52, 5.32, 24.2], [1.96, 0.29, 24.55], [1.96, 4.74, 24.55], [3.56, 7.56, 25.99], [6.84, 2.5, 26.0], [0.01, 10.06, 26.13], [0.04, 5.07, 26.06], [0.34, 7.58, 26.17], [3.6, 2.51, 26.17], [5.08, 9.91, 27.77], [5.1, 5.19, 27.62], [1.43, 0.2, 28.42], [1.54, 4.89, 28.16], [6.84, 7.53, 29.43], [3.63, 2.56, 29.8], [3.55, 10.08, 29.6], [3.59, 5.04, 29.46], [3.17, 7.52, 29.6], [6.69, 2.72, 29.04], [4.83, 9.86, 31.78], [5.41, 5.32, 31.18], [4.21, 7.54, 49.84], [6.22, 6.45, 50.48], [0.34, 7.32, 48.41], [2.78, 6.53, 48.27], [3.92, 7.33, 46.31], [6.17, 6.41, 46.37], [0.35, 7.32, 44.37], [2.8, 6.54, 44.36], [3.91, 7.32, 42.39], [6.15, 6.38, 42.39], [0.35, 7.32, 40.42], [2.8, 6.54, 40.42], [3.91, 7.32, 38.45], [6.15, 6.38, 38.45], [0.32, 7.29, 36.38], [2.79, 6.52, 36.5], [3.92, 7.36, 34.58], [6.19, 6.43, 34.23], [0.54, 7.65, 32.03], [2.9, 6.66, 32.54], [1.84, 0.83, 49.84], [3.85, 9.8, 50.48], [5.09, 0.62, 48.41], [0.41, 9.88, 48.27], [1.54, 0.63, 46.31], [3.79, 9.76, 46.37], [5.1, 0.62, 44.37], [0.43, 9.89, 44.36], [1.54, 0.61, 42.39], [3.78, 9.74, 42.39], [5.1, 0.62, 40.42], [0.43, 9.89, 40.42], [1.54, 0.61, 38.45], [3.78, 9.74, 38.45], [5.11, 0.59, 36.45], [0.42, 9.86, 36.5], [1.62, 0.56, 34.58], [3.82, 9.71, 34.52], [0.15, 2.32, 31.46], [0.84, 0.09, 32.44], [6.58, 4.19, 49.84], [1.48, 3.1, 50.48], [2.72, 3.97, 48.41], [5.15, 3.18, 48.27], [6.29, 3.98, 46.31], [1.42, 3.06, 46.37], [2.72, 3.97, 44.37], [5.17, 3.19, 44.36], [6.28, 3.97, 42.39], [1.4, 3.03, 42.39], [2.72, 3.97, 40.42], [5.17, 3.19, 40.42], [6.28, 3.97, 38.45], [1.4, 3.03, 38.45], [2.73, 4.0, 36.53], [5.14, 3.18, 36.52], [6.13, 3.96, 34.51], [1.27, 3.02, 34.64], [2.58, 4.14, 32.81], [4.88, 2.83, 32.76]], "largest_force_eV_per_A": 0.065}, "notes_on_the_results": {"warnings": ["The joined cell has rearranged, moving an atom of In in AlInP₂ by 3.0 Å, and another search could end elsewhere."]}, "run_times": ["structure search with the learned potential PET-MAD and D3 (130 atoms): 282 s on 16 vCPUs (Intel Xeon).", "r²SCAN+rVV10 potentials and edges of a bulk crystal in our DFT code, 2 runs (4 to 20 atoms): 5 to 8 s each on 16 vCPUs (AMD EPYC).", "HSE06 band edges of a bulk crystal in our DFT code (20 atoms): 11 s on 60 vCPUs (AMD EPYC).", "HSE06 band edges of a bulk crystal in our DFT code (4 atoms): 7 s on 16 vCPUs (AMD EPYC).", "r²SCAN+rVV10 relaxation of a slab in our DFT code, 5 runs (60 to 130 atoms): 20 to 210 s each on 16 vCPUs (AMD EPYC, Intel Xeon).", "r²SCAN+rVV10 single point of a slab in our DFT code, 5 runs (60 to 130 atoms): 19 to 207 s each on 16 vCPUs (AMD EPYC, Intel Xeon)."]}